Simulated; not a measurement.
{"material": "Fm-3m TaC(100) on F-43m CdSe(100)", "family": "metals on semiconductors and insulators", "design": {"substrate": "CdSe F-43m", "film": "TaC", "fit": 1}, "method": "One abrupt interface between two stoichiometric slabs in vacuum, at 0 K, with the film strained to the substrate. Indices are on the axes of each space group's standard setting. Each crystal was relaxed beforehand in r²SCAN+rVV10 in VASP. The learned potential PET-MAD ranked its faces and endings, and with D3 chose the arrangement, and but for magnetic metals and some other magnets set the film's thinning and inner displacements and each slab's far face, which DFT holds as they are. r²SCAN+rVV10 in our DFT code (PAW, 480 eV, dipole correction) relaxed up to 6 Å on each side of the interface, and the same atoms of each slab alone, for up to three pairs of endings. The values are those of the pair with the highest work of separation less the cost of its two cuts, which is the potential's less what the bare slabs gain in DFT. Band edges are those of the unstrained bulk crystals in HSE06, plus any spin–orbit shift from r²SCAN in VASP, lined up by the atoms' potentials in each slab's middle, and followed to the interface along any field there.", "check_against_measurements": {"summary": "The barriers were compared with published measurements on 249 pairs, whatever face was measured and with a pair's two barriers related by its measured gap, and were 0.45 eV off for electrons and 0.53 for holes (root mean square), with the largest misses on wide gaps. Their differences between two substrates under one metal beat predicting none, though for electrons only narrowly without the gaps of over 5 eV, but those between two metals on one substrate didn't: they were 0.44 eV off against 0.38, though 70% of those measured at 0.2 eV or more had the right sign. The works were compared with those of 62 pairs, mostly from liquid drops on ceramics or glass and then raised by 28% (the median by which the solid metals' calculated surface energies exceed their liquids' measured surface tensions), and were 0.76 J/m² too high on average, most of all on nitrides, SiC and diamond, and their differences were worse than predicting none (1.04 against 0.54 J/m²). The dipole is unchecked. Where two metals' barriers were calculated to differ by 0.65 eV or more, the measured difference was typically a third of that, so a ranking of metals is the calculation's, and may not hold in real contacts. The 25 electron barriers that were calculated at 0.6 eV or less, with 1.5 eV or more for holes, were 0.5 eV too low on average. About a fifth of the library was added after this comparison: most of its magnets, ordered alloys and semimetals, every crystal of over 24 atoms, and those with Pr, Nd or a noble gas. Eleven electron barriers with those metals, seven of them Cr's, were then 0.77 eV off, or 0.43 without Cr on BN, which was 2.2 eV too low. Three more were stopped unfinished.", "properties": {"electron barrier": {"bar": "missed, with an error in a change of substrate of 0.63 eV, against a bar of 0.40 and 1.31 for predicting no change", "least_change_taken_as_resolved": "0.65 eV"}, "hole barrier": {"bar": "missed, with an error in a change of substrate of 0.80 eV, against a bar of 0.40 and 1.71 for predicting no change", "least_change_taken_as_resolved": "0.8 eV"}}, "failed": {"a barrier's change between two metals on one substrate": "an error of 0.44 eV, against a bar of 0.40 and 0.38 for predicting no change", "work of separation": "an error in a change of 1.04 J/m², against a bar of 0.45 and 0.54 for predicting no change"}}, "warnings": ["Nothing tests how far the two crystals would react in time, or whether this interface could be grown. Other faces, endings or oxygen contents can give very different values."], "caution": "Some of these results are doubtful; see the notes after them.", "substrate": {"formula": "CdSe", "space_group": "F-43m", "lattice_lengths_A": [6.111, 6.111, 6.111], "face": "(100)", "cells_in_the_ending": 2, "outer_planes_before_relaxing": "Cd, Se₂ at 1.5 Å", "on_the_relaxed_bare_face": "each element's outermost atom lies at a depth of 0.0 Å for Cd and 0.1 Å for Se", "hse06_gap_eV": 1.39, "r2scan_rvv10_gap_without_spin_orbit_coupling_eV": 1.01, "spin_orbit_coupling_included": true, "bare_ionisation_energy_eV": 5.83, "bare_electron_affinity_eV": 4.44}, "film": {"formula": "TaC", "space_group": "Fm-3m", "lattice_lengths_A": [4.455, 4.455, 4.455], "face": "(100)", "cells_in_the_ending": 1, "outer_planes_before_relaxing": "TaC, TaC at 2.2 Å", "on_the_relaxed_bare_face": "each element's outermost atom lies at a depth of 0.0 Å for C and 0.2 Å for Ta", "note": "The lattice lengths are the unstrained crystal's, and the bare levels the strained film's.", "bare_work_function_eV": 3.65}, "fit": "4 cells of TaC(100) on 2 of CdSe(100), with [01-1] along [001], in 37.3 Å² and 80 atoms; the film is strained by −3.0% and −3.0% in the plane and +0.9% along its normal", "values": {"electron_barrier_eV": -0.3, "hole_barrier_eV": 1.69, "work_of_separation_J_per_m2": 0.92, "shortest_distance_across_A": 2.39, "interface_dipole_eV": -0.48}, "standard_errors": {"electron_barrier_eV": 0.3, "hole_barrier_eV": 0.3, "interface_dipole_eV": 0.3}, "definitions": {"electron_barrier_eV": "The substrate's conduction edge less the Fermi level.", "hole_barrier_eV": "The Fermi level less the substrate's valence edge.", "work_of_separation_J_per_m2": "The energy to part the interface into two relaxed slabs, with the film still strained.", "shortest_distance_across_A": "The shortest distance between an atom of the substrate and one of the film.", "interface_dipole_eV": "How far joining raises the film's levels against the substrate's, from where a common vacuum level puts them.", "standard_errors": "Rough allowances for tied endings, a field in a slab, charge in r²SCAN's bands or a semimetal's gap on the k-mesh. They aren't statistical, and leave out the method's own error."}, "search": ["the learned potential PET-MAD, with D3's dispersion, relaxed 32 placings of 2 pairs of endings, and has a work of separation of 0.93 J/m² for this one", "CdSe(100) is made neutral by a partly filled outer plane, and ends, before relaxing and in 2 cells of its face, in Cd, Se₂ at 1.5 Å", "TaC ends, before relaxing and in one cell of its face, in TaC, TaC at 2.2 Å"], "other_endings": ["in the same DFT with CdSe ending in Se, Cd₂ at 1.5 Å, which ranks 0.38 J/m² behind: electron barrier 0.72 eV, hole barrier 0.67 eV, dipole −2.77 eV and work of separation 0.82 J/m², with a bare ionisation energy of 7.09 eV for CdSe and Ta–Se nearest across (its joined cell's furthest atom, of Se, moved 1.42 Å; less sure, for a field in a slab and a rearranged joined cell)"], "bonding": "shortest distance across 2.39 Å (C–Cd, the film's atom first); contacts within 1.17 times their covalent radii and 0.7 Å of both atoms' shortest: C–Cd 2.7 per nm² at 2.39 Å, Ta–Se 5.4 per nm² at 2.95 Å", "structure": {"cell_A": [[4.321, 4.321, 0.0], [-4.321, 4.321, 0.0], [0.0, 0.0, 50.4]], "symbols": "Cd Se Se Cd Cd Se Se Cd Cd Se Se Cd Cd Se Se Cd Cd Se Se Cd Cd Se Se Cd Cd Se Se Cd Cd Se Se Cd Ta C Ta C Ta C Ta C Ta C Ta C Ta C Ta C Ta C Ta C Ta C Ta C Ta C Ta C Ta C Ta C Ta C Ta C Ta C Ta C Ta C Ta C Ta C Ta C", "substrate_atoms": 32, "positions_from_the_learned_potential_A": [[4.31, 4.31, 7.31], [1.87, 4.32, 7.43], [-1.88, 4.32, 7.43], [2.16, 2.16, 8.99], [2.16, 6.48, 8.99], [-0.0, 2.15, 10.54], [-0.01, 6.5, 10.54], [-4.32, 4.32, 12.05], [0.0, 4.32, 12.05], [2.16, 4.32, 13.58], [-2.16, 4.32, 13.58], [2.16, 2.16, 15.11], [-2.16, 2.16, 15.11], [-0.0, 2.16, 16.64], [0.0, 6.48, 16.64], [-4.32, 4.32, 18.17], [0.0, 4.32, 18.17], [2.16, 4.32, 19.69], [-2.16, 4.32, 19.69], [-2.16, 6.48, 21.22], [-2.16, 2.16, 21.22], [0.0, 2.16, 22.75], [0.0, 6.48, 22.75], [-4.32, 4.32, 24.28], [0.0, 4.32, 24.28], [2.15, 4.32, 25.82], [-2.14, 4.32, 25.82], [-2.16, 6.48, 27.32], [2.16, 6.47, 27.32], [0.0, 1.84, 28.86], [0.0, 6.79, 28.86], [-0.02, 4.32, 29.27], [-2.16, 2.16, 42.83], [-2.16, 4.32, 43.09], [-0.0, 6.48, 40.68], [2.16, 6.48, 40.76], [2.16, 6.48, 38.49], [2.16, 4.32, 38.49], [0.0, 6.48, 36.18], [2.16, 6.48, 36.27], [2.16, 6.48, 34.02], [-0.0, 6.48, 33.94], [0.0, 6.51, 31.8], [-2.16, 2.16, 31.66], [0.0, 4.32, 42.83], [0.0, 6.48, 43.09], [-2.16, 4.32, 40.68], [-0.0, 4.32, 40.76], [0.0, 4.32, 38.49], [0.0, 2.16, 38.49], [-2.16, 4.32, 36.19], [-0.0, 4.32, 36.26], [-0.0, 4.32, 34.04], [-2.16, 4.32, 33.98], [-2.17, 4.32, 31.92], [0.0, 4.32, 31.63], [-4.32, 4.32, 42.83], [0.0, 2.16, 43.09], [2.16, 4.32, 40.68], [4.32, 4.32, 40.76], [0.0, 8.64, 38.49], [0.0, 6.48, 38.49], [2.16, 4.32, 36.2], [0.0, 8.64, 36.28], [4.32, 4.32, 34.05], [2.16, 4.32, 33.99], [2.17, 4.32, 31.92], [0.0, 0.0, 31.69], [-2.16, 6.48, 42.83], [2.16, 4.32, 43.09], [-0.0, 2.16, 40.68], [2.16, 2.16, 40.76], [-2.16, 6.48, 38.49], [-2.16, 4.32, 38.49], [0.0, 2.16, 36.18], [-2.16, 6.48, 36.27], [2.16, 2.16, 34.03], [-0.0, 2.16, 33.94], [0.0, 2.14, 31.8], [-2.16, 6.48, 31.66]], "relaxed_positions_A": [[4.31, 4.31, 7.31], [1.87, 4.32, 7.43], [-1.88, 4.32, 7.43], [2.16, 2.16, 8.99], [2.16, 6.48, 8.99], [-0.0, 2.15, 10.54], [-0.01, 6.5, 10.54], [-4.32, 4.32, 12.05], [0.0, 4.32, 12.05], [2.16, 4.32, 13.58], [-2.16, 4.32, 13.58], [2.16, 2.16, 15.11], [-2.16, 2.16, 15.11], [0.0, 2.16, 16.64], [0.0, 6.48, 16.64], [-4.32, 4.32, 18.17], [0.0, 4.32, 18.17], [2.16, 4.32, 19.69], [-2.16, 4.32, 19.69], [-2.16, 6.48, 21.22], [-2.16, 2.16, 21.22], [0.0, 2.16, 22.75], [0.0, 6.48, 22.75], [-4.32, 4.32, 24.28], [0.0, 4.32, 24.28], [2.15, 4.32, 25.81], [-2.15, 4.32, 25.81], [-2.16, 6.48, 27.35], [2.16, 6.48, 27.35], [0.0, 1.82, 28.87], [0.0, 6.82, 28.87], [-0.04, 4.32, 29.25], [-2.16, 2.17, 42.83], [-2.16, 4.33, 43.08], [-0.0, 6.48, 40.67], [2.16, 6.48, 40.75], [2.16, 6.48, 38.48], [2.16, 4.32, 38.48], [-0.0, 6.48, 36.16], [2.16, 6.48, 36.25], [2.16, 6.48, 34.0], [-0.0, 6.48, 33.96], [-0.0, 6.51, 31.81], [-2.16, 2.16, 31.66], [0.0, 4.33, 42.83], [0.0, 6.49, 43.08], [-2.16, 4.32, 40.67], [-0.01, 4.32, 40.75], [-0.0, 4.32, 38.48], [-0.0, 2.16, 38.48], [-2.16, 4.32, 36.18], [-0.0, 4.32, 36.25], [-0.0, 4.32, 33.99], [-2.16, 4.32, 33.95], [-2.17, 4.32, 31.87], [-0.0, 4.32, 31.64], [-4.32, 4.33, 42.83], [0.0, 2.16, 43.08], [2.16, 4.32, 40.67], [4.32, 4.32, 40.75], [-0.0, 8.64, 38.48], [-0.0, 6.48, 38.48], [2.16, 4.32, 36.18], [-0.0, 8.64, 36.26], [4.32, 4.32, 34.01], [2.16, 4.32, 33.95], [2.17, 4.32, 31.87], [-0.0, 0.0, 31.69], [-2.16, 6.49, 42.83], [2.16, 4.33, 43.08], [-0.0, 2.16, 40.67], [2.16, 2.16, 40.75], [-2.16, 6.48, 38.48], [-2.16, 4.32, 38.48], [-0.0, 2.16, 36.16], [-2.16, 6.48, 36.25], [2.16, 2.16, 34.0], [-0.0, 2.16, 33.96], [-0.0, 2.14, 31.81], [-2.16, 6.48, 31.66]], "largest_force_eV_per_A": 0.045}, "notes_on_the_results": {"known_limit": "Against measurements of liquid metals on crystals with a gap, this method's works of separation did worse than predicting no change. They are those of ideal, clean faces, and can be many times the measured ones, above all on diamond, SiC and nitrides. Our DFT code often warns that a k-mesh, which is shifted off Γ, lacks the crystal's symmetry. For 107 bulk crystals with that warning, the HSE06 gaps were within 0.1 eV of VASP's. Its effect on the slabs is untested. ", "warnings": ["CdSe's bare levels, and so the dipole, are those of its partly filled plane, and may be far from a real surface's. So may the line-up, where the crystals hardly bond.", "The Fermi level has reached r²SCAN's own conduction band, whose carriers hold it back, so the barriers are less sure. The edges are read just behind the relaxed atoms.", "A negative barrier's size isn't reliable, since the edges were corrected after the charge had settled, and the k-mesh misses the band's extremum. It means that there is little or no barrier, and that the other is about the gap.", "Alone, the slab of CdSe has rearranged, moving an atom of Cd by 1.4 Å, much as in the joined cell. Its bare levels are that slab's, and the work is measured against it."]}, "run_times": ["structure search with the learned potential PET-MAD and D3 (80 atoms): 101 s on 16 vCPUs (Intel Xeon).", "r²SCAN+rVV10 potentials and edges of a bulk crystal in our DFT code (2 atoms): 6 s on 16 vCPUs (Intel Xeon).", "HSE06 band edges of a bulk crystal in our DFT code (2 atoms): 11 s on 16 vCPUs (Intel Xeon).", "r²SCAN+rVV10 relaxation of a slab in our DFT code, 5 runs (32 to 80 atoms): 43 to 642 s each on 16 vCPUs (AMD EPYC).", "r²SCAN+rVV10 single point of a slab in our DFT code, 5 runs (32 to 80 atoms): 63 to 197 s each on 16 vCPUs (AMD EPYC, Intel Xeon)."]}